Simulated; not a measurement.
{"series": "Rh clusters on monolayer MoSe₂", "what_changes": "the number of atoms", "about": "These values are gathered from the members' own records, and the series may have further members that aren't given here. A pair of members is compared in the methods that have both. The methods disagree on it if two put it in opposite orders, each by more than any stated margin, and it's otherwise too close to tell if one is within that margin. Signs are counted likewise. A percentage is null where the mean size is within the margin. Agreement between methods doesn't show that they're right.", "quantities": [{"quantity": "heaped less flat, for the whole cluster (positive if flat is lower), in eV", "methods_and_checks": ["Slab DFT in our DFT code, on the lowest flat and heaped clusters that a search with learned potentials and DFT found. Each semilocal method relaxed those, and any hybrid's or VASP's values are single points. A positive binding is a gain. One that breaks or much stretches a bond of the slab counts as reacted, and is used only where no other was found, or where most clusters react. A cluster is heaped if an atom sits on top of others, or stands over 1.2 Å above one and clearly further from the slab, so an upright one counts. Any other is called flat, and can be tilted, puckered or even three-dimensional. Either may be a saddle. This method missed our own marks against measurements. In r²SCAN+rVV10, dimers' binding on metals had a median error of 47% (0.09 eV; always guessing the measured median gives 34%), too strong in 6 of 14, with the right sign in 10 of 11 changes over 0.1 eV. Lone atoms' binding, nearly all on metals, had a median error of 26% (0.53 eV; always guessing the measured median gives 15%), too strong in 21 of 26, with the right sign in 48 of 62 changes over 0.1 eV. Whether the flat cluster of six is the lower gave the observed wetting in 50 of 59 pairs, and wrongly said 'wets' in 9 and 'does not wet' in 0, while guessing that metals alone are wetted gets 50. No nitride, silica or passivated face was among these. The search can miss a form's lowest cluster, and the slab, its mesh or a sheet's cell can be too small. A search of twice the effort from another seed, on 25 random pairs whose surface mostly stays intact, ended over 0.1 eV lower for 8 of 129 structures and as much higher for 1 (by at most 1.2 eV, or 11% of that one's binding against free atoms). It found 6 forms that the first hadn't, and missed 3. With a denser mesh (and a metal one layer thicker) or a wider sheet, the binding per atom of 12 clusters of four against free atoms moved by at most 0.09 eV (2%). Heaped less flat moved by at most 0.11 eV (10% of its mean size), but for one case whose new search missed the lowest heap, by 2.0 eV."], "members": [{"member": "2 atoms", "note": "A reacted structure lies 0.9 eV lower in r²SCAN+rVV10. Its own record lists doubts.", "r²SCAN+rVV10": 1.33, "PBEsol": 1.62, "rev-vdW-DF2": 1.26, "HSE06+D3(BJ)": 1.34}, {"member": "3 atoms", "note": "A reacted structure lies 1.4 eV lower in r²SCAN+rVV10. Its own record lists doubts.", "r²SCAN+rVV10": 0.22, "PBEsol": 0.47, "rev-vdW-DF2": 0.17}, {"member": "4 atoms", "note": "Its flat form's atoms differ in height by 0.8 Å, so that form isn't a level layer. Its own record lists doubts.", "r²SCAN+rVV10": -0.78, "PBEsol": -0.69, "rev-vdW-DF2": -0.64, "HSE06+D3(BJ)": -0.66}, {"member": "5 atoms", "note": "Its flat form's atoms differ in height by 1.0 Å, so that form isn't a level layer. Its own record lists doubts.", "r²SCAN+rVV10": -0.64, "PBEsol": -0.73, "rev-vdW-DF2": -0.76}, {"member": "6 atoms", "note": "Its flat form's atoms differ in height by 0.9 Å, so that form isn't a level layer. Its own record lists doubts.", "r²SCAN+rVV10": -0.97, "PBEsol": -0.81, "rev-vdW-DF2": -1.04, "HSE06+D3(BJ)": -0.53}], "agreement": {"margin": 0.05, "all methods": {"on_each_member's_sign": {"agree": 5, "disagree": 0}, "on_each_pair's_order": {"agree": 8, "disagree": 2}}, "PBEsol against r²SCAN+rVV10": {"on_each_member's_sign": {"agree": 5, "disagree": 0}, "on_each_pair's_order": {"agree": 9, "disagree": 0, "too_close_to_tell": 1}, "mean_difference": 0.14, "mean_absolute_difference_as_percent_of_the_mean_size": 22.3, "mean_absolute_difference_in_changes_between_members_as_percent_of_their_mean_size": 16.4}, "rev-vdW-DF2 against r²SCAN+rVV10": {"on_each_member's_sign": {"agree": 5, "disagree": 0}, "on_each_pair's_order": {"agree": 9, "disagree": 1}, "mean_difference": -0.034, "mean_absolute_difference_as_percent_of_the_mean_size": 11.4, "mean_absolute_difference_in_changes_between_members_as_percent_of_their_mean_size": 9.6}, "HSE06+D3(BJ) against r²SCAN+rVV10": {"on_each_member's_sign": {"agree": 3, "disagree": 0}, "on_each_pair's_order": {"agree": 2, "disagree": 1}, "mean_difference": 0.19, "mean_absolute_difference_as_percent_of_the_mean_size": 18.5, "mean_absolute_difference_in_changes_between_members_as_percent_of_their_mean_size": 18.7}}}, {"quantity": "binding of the last atom, against a lone adatom, in eV", "methods_and_checks": ["Slab DFT in our DFT code, on the lowest flat and heaped clusters that a search with learned potentials and DFT found. Each semilocal method relaxed those, and any hybrid's or VASP's values are single points. A positive binding is a gain. One that breaks or much stretches a bond of the slab counts as reacted, and is used only where no other was found, or where most clusters react. A cluster is heaped if an atom sits on top of others, or stands over 1.2 Å above one and clearly further from the slab, so an upright one counts. Any other is called flat, and can be tilted, puckered or even three-dimensional. Either may be a saddle. This method missed our own marks against measurements. In r²SCAN+rVV10, dimers' binding on metals had a median error of 47% (0.09 eV; always guessing the measured median gives 34%), too strong in 6 of 14, with the right sign in 10 of 11 changes over 0.1 eV. Lone atoms' binding, nearly all on metals, had a median error of 26% (0.53 eV; always guessing the measured median gives 15%), too strong in 21 of 26, with the right sign in 48 of 62 changes over 0.1 eV. Whether the flat cluster of six is the lower gave the observed wetting in 50 of 59 pairs, and wrongly said 'wets' in 9 and 'does not wet' in 0, while guessing that metals alone are wetted gets 50. No nitride, silica or passivated face was among these. The search can miss a form's lowest cluster, and the slab, its mesh or a sheet's cell can be too small. A search of twice the effort from another seed, on 25 random pairs whose surface mostly stays intact, ended over 0.1 eV lower for 8 of 129 structures and as much higher for 1 (by at most 1.2 eV, or 11% of that one's binding against free atoms). It found 6 forms that the first hadn't, and missed 3. With a denser mesh (and a metal one layer thicker) or a wider sheet, the binding per atom of 12 clusters of four against free atoms moved by at most 0.09 eV (2%). Heaped less flat moved by at most 0.11 eV (10% of its mean size), but for one case whose new search missed the lowest heap, by 2.0 eV."], "members": [{"member": "2 atoms", "note": "A reacted structure lies 0.9 eV lower in r²SCAN+rVV10. Its own record lists doubts.", "r²SCAN+rVV10": 0.53, "PBEsol": 0.6, "rev-vdW-DF2": 0.57, "HSE06+D3(BJ)": 0.4}, {"member": "3 atoms", "note": "A reacted structure lies 1.4 eV lower in r²SCAN+rVV10. Its own record lists doubts.", "r²SCAN+rVV10": 0.84, "PBEsol": 0.9, "rev-vdW-DF2": 0.81}, {"member": "4 atoms", "note": "Its flat form's atoms differ in height by 0.8 Å, so that form isn't a level layer. Its own record lists doubts.", "r²SCAN+rVV10": 1.57, "PBEsol": 1.38, "rev-vdW-DF2": 1.57}, {"member": "5 atoms", "note": "Its flat form's atoms differ in height by 1.0 Å, so that form isn't a level layer. Its own record lists doubts.", "r²SCAN+rVV10": 1.17, "PBEsol": 1.37, "rev-vdW-DF2": 1.5}, {"member": "6 atoms", "note": "Its flat form's atoms differ in height by 0.9 Å, so that form isn't a level layer. Its own record lists doubts.", "r²SCAN+rVV10": 1.71, "PBEsol": 1.61, "rev-vdW-DF2": 1.67}], "agreement": {"margin": 0.05, "all methods": {"on_each_member's_sign": {"agree": 5, "disagree": 0}, "on_each_pair's_order": {"agree": 9, "disagree": 0, "too_close_to_tell": 1}}, "PBEsol against r²SCAN+rVV10": {"on_each_member's_sign": {"agree": 5, "disagree": 0}, "on_each_pair's_order": {"agree": 9, "disagree": 0, "too_close_to_tell": 1}, "mean_difference": 0.008, "mean_absolute_difference_as_percent_of_the_mean_size": 10.7, "mean_absolute_difference_in_changes_between_members_as_percent_of_their_mean_size": 30.7}, "rev-vdW-DF2 against r²SCAN+rVV10": {"on_each_member's_sign": {"agree": 5, "disagree": 0}, "on_each_pair's_order": {"agree": 10, "disagree": 0}, "mean_difference": 0.06, "mean_absolute_difference_as_percent_of_the_mean_size": 7.6, "mean_absolute_difference_in_changes_between_members_as_percent_of_their_mean_size": 26.2}}}, {"quantity": "energy per atom over the bulk metal, in eV", "methods_and_checks": ["Slab DFT in our DFT code, on the lowest flat and heaped clusters that a search with learned potentials and DFT found. Each semilocal method relaxed those, and any hybrid's or VASP's values are single points. A positive binding is a gain. One that breaks or much stretches a bond of the slab counts as reacted, and is used only where no other was found, or where most clusters react. A cluster is heaped if an atom sits on top of others, or stands over 1.2 Å above one and clearly further from the slab, so an upright one counts. Any other is called flat, and can be tilted, puckered or even three-dimensional. Either may be a saddle. This method missed our own marks against measurements. In r²SCAN+rVV10, dimers' binding on metals had a median error of 47% (0.09 eV; always guessing the measured median gives 34%), too strong in 6 of 14, with the right sign in 10 of 11 changes over 0.1 eV. Lone atoms' binding, nearly all on metals, had a median error of 26% (0.53 eV; always guessing the measured median gives 15%), too strong in 21 of 26, with the right sign in 48 of 62 changes over 0.1 eV. Whether the flat cluster of six is the lower gave the observed wetting in 50 of 59 pairs, and wrongly said 'wets' in 9 and 'does not wet' in 0, while guessing that metals alone are wetted gets 50. No nitride, silica or passivated face was among these. The search can miss a form's lowest cluster, and the slab, its mesh or a sheet's cell can be too small. A search of twice the effort from another seed, on 25 random pairs whose surface mostly stays intact, ended over 0.1 eV lower for 8 of 129 structures and as much higher for 1 (by at most 1.2 eV, or 11% of that one's binding against free atoms). It found 6 forms that the first hadn't, and missed 3. With a denser mesh (and a metal one layer thicker) or a wider sheet, the binding per atom of 12 clusters of four against free atoms moved by at most 0.09 eV (2%). Heaped less flat moved by at most 0.11 eV (10% of its mean size), but for one case whose new search missed the lowest heap, by 2.0 eV."], "members": [{"member": "2 atoms", "note": "A reacted structure lies 0.9 eV lower in r²SCAN+rVV10. Its own record lists doubts.", "r²SCAN+rVV10": 2.84, "PBEsol": 2.84, "rev-vdW-DF2": 2.83}, {"member": "3 atoms", "note": "A reacted structure lies 1.4 eV lower in r²SCAN+rVV10. Its own record lists doubts.", "r²SCAN+rVV10": 2.64, "PBEsol": 2.64, "rev-vdW-DF2": 2.65}, {"member": "4 atoms", "note": "Its flat form's atoms differ in height by 0.8 Å, so that form isn't a level layer. Its own record lists doubts.", "r²SCAN+rVV10": 2.36, "PBEsol": 2.42, "rev-vdW-DF2": 2.37}, {"member": "5 atoms", "note": "Its flat form's atoms differ in height by 1.0 Å, so that form isn't a level layer. Its own record lists doubts.", "r²SCAN+rVV10": 2.28, "PBEsol": 2.29, "rev-vdW-DF2": 2.22}, {"member": "6 atoms", "note": "Its flat form's atoms differ in height by 0.9 Å, so that form isn't a level layer. Its own record lists doubts.", "r²SCAN+rVV10": 2.13, "PBEsol": 2.16, "rev-vdW-DF2": 2.09}], "agreement": {"margin": 0.04, "all methods": {"on_each_member's_sign": {"agree": 5, "disagree": 0}, "on_each_pair's_order": {"agree": 10, "disagree": 0}}, "PBEsol against r²SCAN+rVV10": {"on_each_member's_sign": {"agree": 5, "disagree": 0}, "on_each_pair's_order": {"agree": 10, "disagree": 0}, "mean_difference": 0.02, "mean_absolute_difference_as_percent_of_the_mean_size": 0.8, "mean_absolute_difference_in_changes_between_members_as_percent_of_their_mean_size": 8.4}, "rev-vdW-DF2 against r²SCAN+rVV10": {"on_each_member's_sign": {"agree": 5, "disagree": 0}, "on_each_pair's_order": {"agree": 10, "disagree": 0}, "mean_difference": -0.018, "mean_absolute_difference_as_percent_of_the_mean_size": 1.1, "mean_absolute_difference_in_changes_between_members_as_percent_of_their_mean_size": 10.7}}}]}